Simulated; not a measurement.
{"series": "Cr at the grain boundaries of Cu (fcc)", "what_changes": "the boundary", "about": "These values are gathered from the members' own records, and the series may have further members that aren't given here. A pair of members is compared in the methods that have both. The methods disagree on it if two put it in opposite orders, each by more than any stated margin, and it's otherwise too close to tell if one is within that margin. Signs are counted likewise. A percentage is null where the mean size is within the margin. Agreement between methods doesn't show that they're right.", "quantities": [{"quantity": "segregation energy, in eV: the guest's lowest form at the boundary less its lowest in the bulk, so negative where it's bound", "methods_and_checks": ["r²SCAN relaxations, from a learned potential's search, with the other methods as single points on those structures, scaled to their own lattices. They're at 0 K, with one guest in a small periodic cell. In our tests on 14 cases in metals, twice the area moved the lowest segregation energy by 0.04 eV on average (6% of the mean size, and at most 0.20 eV), and the change in the work of separation by 0.05 eV on average (5% of the mean size, and at most 0.39 eV). Harder searches on other potentials found a form over 0.05 eV lower, in the bulk or at the boundary, in none of 40 random cases, and on the faces in 1 of 40. This sort missed its lab check, of segregation energies in metals. Differences between guests' enthalpies in one metal were off by 0.43 eV, or 139% of their measured size. The median of three of our higher-energy boundaries stood for a polycrystal. Ours is the lowest site's energy at 0 K, while a measurement is made hot, and averages over many sites."], "members": [{"member": "Σ3 (111)[1-10] symmetric tilt boundary", "r²SCAN": 0.03, "PBEsol": 0.03, "RPBE": 0.03}, {"member": "Σ11 (113)[1-10] symmetric tilt boundary", "PBEsol": -0.07, "RPBE": -0.07}, {"member": "Σ3 (112)[1-10] symmetric tilt boundary", "r²SCAN": -0.18, "PBEsol": -0.09, "RPBE": -0.11}, {"member": "Σ5 (310)[001] symmetric tilt boundary", "r²SCAN": -0.65, "PBEsol": -0.49, "RPBE": -0.46}, {"member": "Σ5 (210)[001] symmetric tilt boundary", "r²SCAN": -0.34, "RPBE": -0.22}]}, {"quantity": "change in the ideal work of separation, in eV for each guest, when the boundary is parted into two free faces, with the guest in its lowest form on or just under either face", "methods_and_checks": ["r²SCAN relaxations, from a learned potential's search, with the other methods as single points on those structures, scaled to their own lattices. They're at 0 K, with one guest in a small periodic cell. In our tests on 14 cases in metals, twice the area moved the lowest segregation energy by 0.04 eV on average (6% of the mean size, and at most 0.20 eV), and the change in the work of separation by 0.05 eV on average (5% of the mean size, and at most 0.39 eV). Harder searches on other potentials found a form over 0.05 eV lower, in the bulk or at the boundary, in none of 40 random cases, and on the faces in 1 of 40. This sort passed its lab check, of the sign of a guest's effect on cohesion in metals. Most of those measurements are loose, and the size of the change is unchecked."], "members": [{"member": "Σ3 (111)[1-10] symmetric tilt boundary", "r²SCAN": -0.14}, {"member": "Σ11 (113)[1-10] symmetric tilt boundary", "r²SCAN": -0.02}, {"member": "Σ3 (112)[1-10] symmetric tilt boundary", "PBEsol": 0.15, "RPBE": 0.15}, {"member": "Σ5 (310)[001] symmetric tilt boundary", "r²SCAN": 0.45}, {"member": "Σ5 (210)[001] symmetric tilt boundary", "r²SCAN": 0.11, "PBEsol": 0.3, "RPBE": 0.33}]}]}